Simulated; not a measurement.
{"series": "Adsorption of HNEt2 on monoclinic HfO₂(-111)", "what_changes": "how the surface is ended", "about": "These values are gathered from the members' own records, and the series may have further members that aren't given here. A pair of members is compared in the methods that have both. The methods disagree on it if two put it in opposite orders, each by more than any stated margin, and it's otherwise too close to tell if one is within that margin. Signs are counted likewise. A percentage is null where the mean size is within the margin. Agreement between methods doesn't show that they're right.", "quantities": [{"quantity": "adsorption energy, in eV", "methods_and_checks": ["Plane-wave PAW DFT, with one adsorbate in a periodic slab's cell. A learned potential proposed the poses, r²SCAN+rVV10 relaxed the best, and the other functionals took its lowest structure, which they relaxed again on metals and left as it was elsewhere, so another form may be lower in them. Each value is for the lowest structure found in which the adsorbate stays whole, counted from the clean slab and the free adsorbate, and is negative for binding. A member that reacted in every start, or in effect in its lowest structure, is missing. Reactions weren't searched for and no barrier was calculated, so a member with no remark on a lower product may be only metastable too. Members can also differ in their cell, as each one's coverage shows, and unlike surfaces in their slab's thickness and in how fully they're ended."], "members": [{"member": "bare monoclinic HfO₂(-111)", "note": "0.8 per nm²; N bonded to the surface's Hf at 2.36 Å", "r²SCAN+rVV10": -1.67, "rev-vdW-DF2": -1.46, "RPBE-D3": -1.45, "HSE06-D3": -1.69, "ωB97M-V": -1.75}, {"member": "fluorinated monoclinic HfO₂(-111), with 18.3 F per nm²", "note": "0.8 per nm²; N bonded to the surface's Hf at 2.46 Å, hydrogen-bonded, with 1 Hf–F bond of the slab opened; counted from a metastable form of the clean slab; its class is unchecked against measurements", "r²SCAN+rVV10": -1.38, "rev-vdW-DF2": -1.12, "RPBE-D3": -1.03, "HSE06-D3": -1.39, "ωB97M-V": -1.43}, {"member": "hydroxylated monoclinic HfO₂(-111), with 2.3 terminal OH and 2.3 bridging OH per nm²", "note": "0.8 per nm²; N bonded to the surface's Hf at 2.44 Å, hydrogen-bonded; its class is unchecked against measurements", "r²SCAN+rVV10": -1.53, "rev-vdW-DF2": -1.31, "RPBE-D3": -1.37, "HSE06-D3": -1.55, "ωB97M-V": -1.59}], "agreement": {"margin": 0.05, "all methods": {"on_each_member's_sign": {"agree": 3, "disagree": 0}, "on_each_pair's_order": {"agree": 3, "disagree": 0}}, "rev-vdW-DF2 against r²SCAN+rVV10": {"on_each_member's_sign": {"agree": 3, "disagree": 0}, "on_each_pair's_order": {"agree": 3, "disagree": 0}, "mean_difference": 0.23, "mean_absolute_difference_as_percent_of_the_mean_size": 15.1, "mean_absolute_difference_in_changes_between_members_as_percent_of_their_mean_size": 17.2}, "RPBE-D3 against r²SCAN+rVV10": {"on_each_member's_sign": {"agree": 3, "disagree": 0}, "on_each_pair's_order": {"agree": 3, "disagree": 0}, "mean_difference": 0.243, "mean_absolute_difference_as_percent_of_the_mean_size": 15.9, "mean_absolute_difference_in_changes_between_members_as_percent_of_their_mean_size": 65.5}, "HSE06-D3 against r²SCAN+rVV10": {"on_each_member's_sign": {"agree": 3, "disagree": 0}, "on_each_pair's_order": {"agree": 3, "disagree": 0}, "mean_difference": -0.0167, "mean_absolute_difference_as_percent_of_the_mean_size": 1.1, "mean_absolute_difference_in_changes_between_members_as_percent_of_their_mean_size": 3.4}, "ωB97M-V against r²SCAN+rVV10": {"on_each_member's_sign": {"agree": 3, "disagree": 0}, "on_each_pair's_order": {"agree": 3, "disagree": 0}, "mean_difference": -0.0633, "mean_absolute_difference_as_percent_of_the_mean_size": 4.1, "mean_absolute_difference_in_changes_between_members_as_percent_of_their_mean_size": 10.3}}}]}